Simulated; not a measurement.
{"property": "nucleation of a metal on a surface: a small cluster, flat against heaped", "metal": "Ta", "atoms": 4, "substrate": "monolayer MoTe₂", "series": ["Ta clusters on monolayer MoTe₂, by the number of atoms", "Clusters of 4 atoms on monolayer MoTe₂, by the metal", "Clusters of 4 Ta atoms, by the substrate"], "slab": "It's one free-standing layer. Its cell has 48 atoms.", "method": "Plane-wave PAW DFT, with a dipole correction, a 2×2 k-mesh and 0.03 eV of Gaussian smearing, from which the energies are extrapolated to none. r²SCAN+rVV10 (cutoff 450 eV) chose the structures. PBEsol (420 eV) and rev-vdW-DF2 (420 eV) relaxed those again wherever they give a value, with no wider search. Each of these has its own lattice constant. HSE06+D3(BJ) (420 eV) gives single points on r²SCAN+rVV10's structures. In the DFT code each final energy had a search for lower electronic states with collinear spins, which doesn't try every magnetic order. There is no spin–orbit, zero-point or thermal term, and no vibrations were calculated. The free atom is in each method's lowest state, which needn't be the real atom's.", "search": "The learned potentials PET-MAD-S v1.6.0 and PET-OMat-S v1.0.0 (with D3) and a third one relaxed 450 random, grown and altered starts, and any that split or came within 4.3 Å of its periodic image was dropped. r²SCAN+rVV10 at 450 eV on a 1×1 k-mesh shifted off Γ began to relax 16 of their low structures, and went on with 5, of which 2 had the full settings. A potential also chose some of the relaxations' steps, but every structure here ends on DFT's own forces (at most 0.06 eV/Å, or 0.08 in the other relaxed methods).", "definitions": "A cluster is heaped if an atom sits on top of others, or stands over 1.2 Å above one and clearly further from the slab, so an upright one counts. Any other is called flat, and can be tilted, puckered or even three-dimensional. Either may be a saddle. One under which a bond of the slab has parted counts apart, as reacted. Reactions, alloying and defects weren't searched for. But for their difference, the energies are of the lower of flat and heaped, and a positive binding is a gain.", "known_errors": "This method missed our own marks against measurements. In r²SCAN+rVV10, dimers' binding on metals had a median error of 47% (0.09 eV; always guessing the measured median gives 34%), too strong in 6 of 14, with the right sign in 10 of 11 changes over 0.1 eV. Lone atoms' binding, nearly all on metals, had a median error of 26% (0.53 eV; always guessing the measured median gives 15%), too strong in 21 of 26, with the right sign in 48 of 62 changes over 0.1 eV. Whether the flat cluster of six is the lower gave the observed wetting in 50 of 59 pairs, and wrongly said 'wets' in 9 and 'does not wet' in 0, while guessing that metals alone are wetted gets 50. No nitride, silica or passivated face was among these. A search of twice the effort from another seed, on 25 random pairs of this sort, ended over 0.1 eV lower for 8 of 129 structures and as much higher for 1 (by at most 1.2 eV, or 11% of that one's binding against free atoms). It found 6 forms that the first hadn't, and missed 3. With a denser mesh (and a metal one layer thicker) or a wider sheet, the binding per atom of 12 clusters of four against free atoms moved by at most 0.09 eV (2%). Heaped less flat moved by at most 0.11 eV (10% of its mean size), but for one case whose new search missed the lowest heap, by 2.0 eV.", "doubts": ["Some of these results are doubtful; see the notes after them."], "note": "Its flat form's atoms differ in height by 1.0 Å, so that form isn't a level layer.", "energies_eV": {"heaped less flat, for the whole cluster (positive if flat is lower)": {"r²SCAN+rVV10": -0.91, "PBEsol": -0.77, "rev-vdW-DF2": -0.69, "HSE06+D3(BJ)": -1.32}, "binding per atom, against lone adatoms": {"r²SCAN+rVV10": 2.48, "HSE06+D3(BJ)": 2.51}, "binding of the last atom, against a lone adatom": {"r²SCAN+rVV10": 3.83}, "energy per atom over the bulk metal": {"r²SCAN+rVV10": 3.38, "PBEsol": 3.31, "rev-vdW-DF2": 3.22}, "binding per atom, against free atoms": {"r²SCAN+rVV10": 4.92, "PBEsol": 5.63, "rev-vdW-DF2": 5.03, "HSE06+D3(BJ)": 5.04}, "binding against two clusters, of 2 and 2 atoms": {"r²SCAN+rVV10": 5.57, "PBEsol": 5.28, "rev-vdW-DF2": 5.38, "HSE06+D3(BJ)": 5.59}}, "agreement_on_the_sign": {"heaped less flat, for the whole cluster (positive if flat is lower)": "all 4 methods agree", "binding per atom, against lone adatoms": "all 4 methods agree"}, "structures_in_r²SCAN+rVV10": {"surface_cell_ang": [[14.16, 0.0], [7.08, 12.26]], "flat": {"shape": "planar", "raised_atoms": 0, "distances_between_neighbours_ang": [2.45, 2.46, 2.52, 2.52, 2.7], "each_atom's_nearest_in_the_slab_ang": ["Te 2.76", "Te 2.78", "Te 2.78", "Te 2.75, Te 2.76, Te 2.80"], "heights_over_the_clean_slab's_highest_atom_but_H_ang": [2.69, 2.71, 2.7, 1.74], "largest_move_of_a_slab_atom_but_H_ang": 0.2, "bader_charge_e": 1.16, "atoms'_Hirshfeld_moments_muB": [0.3, 0.2, 0.2, 0.4], "moment_of_the_cell_muB": 2.0, "highest_filled_and_lowest_empty_level_on_the_mesh_from_the_vacuum_eV": [-3.92, -3.46], "binding_within_the_cluster_lifted_off_and_frozen_eV": 14.45, "binding_of_that_frozen_cluster_to_the_slab_eV": 4.33, "distance_to_its_periodic_image_ang": 11.0, "atoms_from_its_middle_ang": ["Ta 0.00 2.01 0.23", "Ta -1.35 -0.04 0.25", "Ta 1.35 -0.04 0.24", "Ta 0.00 -1.93 -0.72"], "nearest_slab_atoms_ang": ["Te -1.90 -0.81 -2.37", "Te 1.90 -0.81 -2.37", "Te 0.00 2.14 -2.53", "Te 0.00 -4.11 -2.48"]}, "heaped": {"shape": "three-dimensional", "raised_atoms": 1, "distances_between_neighbours_ang": [2.6, 2.62, 2.63, 2.63, 2.63, 2.63], "each_atom's_nearest_in_the_slab_ang": ["Te 2.69, Te 2.71, Te 3.02", "Te 2.70, Te 2.71, Te 3.02", "Te 2.70, Te 2.70", "Te 4.53"], "heights_over_the_clean_slab's_highest_atom_but_H_ang": [1.66, 1.67, 1.82, 3.85], "largest_move_of_a_slab_atom_but_H_ang": 0.34, "bader_charge_e": 1.6, "atoms'_Hirshfeld_moments_muB": [-0.1, -0.1, 0.0, 0.3], "moment_of_the_cell_muB": 2.0, "highest_filled_and_lowest_empty_level_on_the_mesh_from_the_vacuum_eV": [-3.7, -3.44], "binding_within_the_cluster_lifted_off_and_frozen_eV": 15.67, "binding_of_that_frozen_cluster_to_the_slab_eV": 4.03, "distance_to_its_periodic_image_ang": 11.5, "atoms_from_its_middle_ang": ["Ta -0.03 -1.50 -0.59", "Ta 1.29 0.77 -0.58", "Ta -1.34 0.77 -0.43", "Ta 0.07 -0.04 1.60"], "nearest_slab_atoms_ang": ["Te -2.13 -1.09 -2.22", "Te -0.12 2.39 -2.22", "Te 1.97 -1.14 -2.39", "Te -0.05 -4.05 -2.21", "Te 3.48 2.07 -2.20", "Te -3.63 2.09 -2.19", "Mo -0.18 -1.91 -3.94", "Mo 1.58 1.10 -3.94"]}}, "states_in_HSE06+D3(BJ)": {"flat": {"moment_of_the_cell_muB": 2.0, "highest_filled_and_lowest_empty_level_on_the_mesh_from_the_vacuum_eV": [-3.95, -3.18]}, "heaped": {"moment_of_the_cell_muB": 2.0, "highest_filled_and_lowest_empty_level_on_the_mesh_from_the_vacuum_eV": [-3.86, -3.23]}, "clean slab": {"band_edges_from_the_vacuum_on_a_3x3_mesh_through_Gamma_eV": [-5.21, -3.7]}, "D3's_part_of_heaped_less_flat_which_can_jump_with_coordination_eV": -0.19}, "lone_adatom": {"binding_against_the_free_atom_eV": {"r²SCAN+rVV10": 2.44, "HSE06+D3(BJ)": 2.53}, "in_r²SCAN+rVV10": {"each_atom's_nearest_in_the_slab_ang": ["Te 2.68, Te 2.68, Te 2.68"], "heights_over_the_clean_slab's_highest_atom_but_H_ang": [1.62], "largest_move_of_a_slab_atom_but_H_ang": 0.14, "bader_charge_e": 0.6, "atoms'_Hirshfeld_moments_muB": [2.8], "moment_of_the_cell_muB": 5.0, "highest_filled_and_lowest_empty_level_on_the_mesh_from_the_vacuum_eV": [-4.37, -3.73]}}, "free_atom's_unpaired_electrons": {"r²SCAN+rVV10": 3.0, "PBEsol": 3.0, "rev-vdW-DF2": 3.0, "HSE06+D3(BJ)": 3.0}, "bulk_metal_cohesive_energy_eV": {"r²SCAN+rVV10": 8.31, "PBEsol": 8.93, "rev-vdW-DF2": 8.26}, "clean_slab_in_r²SCAN+rVV10": {"band_edges_from_the_vacuum_on_a_3x3_mesh_through_Gamma_eV": [-5.07, -3.9]}, "other_runs": "Those of the lone adatom, the clean slab and the other references are in this pair's record of two atoms, and each smaller cluster's in its own.", "notes_on_the_results": {"doubts": ["With 1 and 3 Ta a reacted structure lies lower in r²SCAN+rVV10, so the intact ones that the energies use are only metastable.", "The program questioned the state or energy of the lone adatom in r²SCAN+rVV10 (unconfirmed_state) and the flat cluster of 3 in r²SCAN+rVV10 (unconfirmed_state)."]}, "run_times": ["relaxations with a learned potential, and not DFT, 5 runs (52 atoms): 1 to 24 s each on one shared H100.", "search for a cluster's structures on the learned potential PET-MAD-S v1.6.0 (52 atoms): 146 s on 8 vCPUs (Intel Xeon).", "search for a cluster's structures on the learned potential PET-OMat-S v1.0.0 (52 atoms): 226 s on 8 vCPUs (AMD EPYC).", "r²SCAN+rVV10 points of a first look at a cluster, in the DFT code, 10 runs (52 atoms): 296 to 1,680 s each on 8 vCPUs (AMD EPYC, AMD EPYC 9755, Intel Xeon).", "r²SCAN+rVV10 points of a first look at a cluster (first steps chosen on PET-MAD-S v1.6.0, corrected to them), in the DFT code, 2 runs (52 atoms): 346 to 790 s each on 8 vCPUs (AMD EPYC, AMD EPYC 9755).", "r²SCAN+rVV10 points of a first look at a cluster (first steps chosen on PET-OMat-S v1.0.0, corrected to them), in the DFT code, 4 runs (52 atoms): 383 to 678 s each on 8 vCPUs (AMD EPYC, AMD EPYC 9755, Intel Xeon).", "r²SCAN+rVV10 points that relax a cluster, in the DFT code, 3 runs (52 atoms): 146 to 499 s each on 8 vCPUs (AMD EPYC).", "r²SCAN+rVV10 points that relax a cluster (first steps chosen on PET-OMat-S v1.0.0, corrected to them), in the DFT code, 2 runs (52 atoms): 163 to 728 s each on 8 vCPUs (AMD EPYC).", "r²SCAN+rVV10 points that relax a cluster, with the search for lower states, in the DFT code, 2 runs (52 atoms): 1,202 to 1,503 s each on 16 vCPUs (AMD EPYC, Intel Xeon).", "PBEsol points that relax a cluster, with the search for lower states, in the DFT code, 2 runs (52 atoms): 264 to 275 s each on 16 vCPUs (AMD EPYC).", "rev-vdW-DF2 points that relax a cluster, with the search for lower states, in the DFT code, 2 runs (52 atoms): 465 to 1,344 s each on 16 vCPUs (AMD EPYC, Intel Xeon).", "HSE06+D3(BJ) single point of a cluster on its slab, with the search for lower states, in the DFT code, 2 runs (52 atoms): 97 to 99 s each on one H100.", "r²SCAN+rVV10 single points of a cluster lifted off its slab, with the search for lower states, in the DFT code, 2 runs (4 atoms): 113 to 335 s each on 8 vCPUs (AMD EPYC, AMD EPYC 9755)."]}